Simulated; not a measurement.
{"property": "ideal shear strength", "host": "NbAl3", "host_structure": "D0₂₂", "load": "shear on (0 0 1) along [0 1 0]", "series": ["Ideal strengths of D0₂₂ NbAl3", "The ideal strength of D0₂₂ crystals in shear on (0 0 1) along [0 1 0]"], "definition": "The crystal's (0 0 1) planes, whose normal is z, are sheared evenly towards [0 1 0], which is x, with its atoms and the other five stresses relaxed. The ideal strength is the first peak of the true stress against the engineering strain, along a path that keeps the cell's periodicity and the symmetry that the load leaves. It is an upper bound for a crystal with no defects, and real ones usually fail far below it.", "method": "r²SCAN, PBEsol and RPBE each relaxed the crystal and followed its own path, in VASP 6.6.1 (a patched build), in a cell of 4 atoms with 3,087 k-points and Methfessel–Paxton smearing of 0.2 eV. All values are from plane waves to 600 eV and the PAW datasets Nb_sv_GW and Al. Stresses were corrected for the basis's Pulay stress. An optimiser of ours relaxed whatever the load's symmetry leaves free, until what was left should change the stress by about 1% or 0.02 GPa, though a point, even the peak, can be some 6% high where the crystal is about to give way. The highest point was then nudged, within that symmetry, and relaxed again more tightly. A fall of under 2% or 0.12 GPa isn't counted as a peak. The peak is the highest calculated point, so its strain can be off by half a step, and its stress can be about 2% low. The runs had no spin, and at the highest stress a start from parallel moments found no lower state. r²SCAN's path was tested near its highest stress, and further back if it was unstable there. The test took the phonons by finite displacements (Phonopy), at the 8 wavevectors of a supercell of 32 atoms with 128 k-points, and long waves in every direction from the elastic constants under that stress. It misses instabilities at other wavevectors, and any that has healed by that strain. Wavevectors are in the conventional cell's reciprocal vectors. There is no spin–orbit coupling, zero-point motion or temperature.", "known_errors": "On the cases calculated so far, the main method missed its check against published measurements, most of them taken from abstracts or at second hand: a crystal's lowest limit in shear differed from the stress at an indenter's first pop-in by 38% (1.9 GPa) at the median of 22 crystals, and was the higher in 12, and the order was right in 83% of the pairs whose measurements differ by over 30%. In a sample of cases, a finer k-mesh with less smearing moved most peaks by under 1%, but several metals' by up to 7%. Where a curve pauses, the mesh can also decide whether that pause counts as the first peak, and so change the value severalfold. Single points in a second code, our DFT code, on the same structures gave most peak stresses within 2%, and all over 1 GPa within 6%. A metal's first slope is less certain than its peak. ", "peak_stress_GPa": {"r2SCAN": 21.3, "PBEsol": 19.5, "RPBE": 17.7}, "agreement": "The methods span 3.6 GPa, or 18% of their mean size.", "strain_at_the_peak_percent": {"r2SCAN": 31.5, "PBEsol": 31.5, "RPBE": 31.5}, "how_the_path_ends": {"r2SCAN, PBEsol and RPBE": "The stress passes through a smooth peak."}, "earlier_instability": "In r²SCAN the path becomes unstable at about 24.1% strain and 20.0 GPa, which is 94% of its highest stress, by a soft phonon at q = (0.5, 0.5, 0). Beyond that the crystal would leave this path. It may fail there, or turn into a less symmetric form that carries more, which wasn't followed.", "peak_stress_over_modulus_under_this_load_r2SCAN": 0.183, "unstrained_crystal": {"space_group": "I4/mmm (139)", "conventional_cell_to_which_the_indices_refer": {"r2SCAN": {"a_ang": 3.832, "c_ang": 8.572}, "PBEsol": {"a_ang": 3.825, "c_ang": 8.571}, "RPBE": {"a_ang": 3.874, "c_ang": 8.68}}, "modulus_under_this_load_from_the_elastic_constants_r2SCAN_GPa": 116, "the_same_from_a_parabola_through_the_path's_first_three_points_r2SCAN_GPa": 117, "structure_r2SCAN": {"cell_ang": [[1.916, 1.916, 4.286], [-1.916, -1.916, 4.286], [1.916, -1.916, -4.286]], "atoms_ang": ["Nb 0.000 0.000 0.000", "Al 0.000 0.000 4.286", "Al 1.916 0.000 2.143", "Al 0.000 -1.916 2.143"]}}, "path_r2SCAN": {"columns": ["strain_percent", "stress_GPa", "energy_meV_per_atom", "volume_change_percent", "strain_along_z_percent", "the_Nb–Al_bond_that_stretches_most_ang"], "rows": ["0.0 | 0.0 | 0.0 | 0.0 | 0.0 | 2.875", "1.4 | 1.62 | 1.1 | 0.0 | 0.0 | 2.897", "3.5 | 4.03 | 7.0 | 0.1 | 0.1 | 2.932", "7.0 | 7.88 | 27.5 | 0.4 | 0.4 | 2.996", "10.5 | 11.4 | 60.5 | 1.0 | 0.9 | 3.066", "14.0 | 14.5 | 104.6 | 1.7 | 1.6 | 3.144", "17.5 | 17.0 | 157.8 | 2.6 | 2.4 | 3.229", "21.0 | 18.8 | 217.8 | 3.6 | 3.4 | 3.316", "24.5 | 20.2 | 282.4 | 4.7 | 4.5 | 3.406", "28.0 | 21.0 | 349.6 | 5.9 | 5.6 | 3.503", "31.5 | 21.3 | 418.2 | 7.2 | 6.8 | 3.604", "35.0 | 21.0 | 485.2 | 8.5 | 8.0 | 3.708", "38.5 | 19.9 | 549.6 | 10.0 | 9.4 | 3.821"]}, "tests_of_stability_r2SCAN": {"columns": ["strain_percent", "lowest_phonon", "stiffness_of_the_softest_long_wave_GPa"], "rows": ["17.5 | 2.79 THz at q = (0.5, 0.5, 0) | 40.3", "24.5 | 0.70i THz at q = (0.5, 0.5, 0) | 17.1", "28.0 | 2.01i THz at q = (0.5, 0.5, 0) | 7.6"]}, "path_PBEsol_strain_percent_and_stress_GPa": "0.0 0.0; 1.4 1.54; 3.5 3.81; 7.0 7.43; 10.5 10.7; 14.0 13.6; 17.5 15.8; 21.0 17.5; 24.5 18.7; 28.0 19.4; 31.5 19.5; 35.0 19.1", "path_RPBE_strain_percent_and_stress_GPa": "0.0 0.0; 1.4 1.4; 3.5 3.48; 7.0 6.79; 10.5 9.79; 14.0 12.4; 17.5 14.4; 21.0 15.9; 24.5 17.0; 28.0 17.6; 31.5 17.7; 35.0 17.2", "at_the_highest_stress_r2SCAN": {"space_group": "C2/m (12)", "stresses_xx_yy_zz_yz_xz_xy_GPa_tension_positive": [0.0, 0.04, 0.01, 0.0, 21.3, 0.0], "bonds_in_the_cell_with_their_lengths_unstrained_and_here_ang": ["2 Nb–Al: 2.87 to 3.60", "2 Al–Al: 2.87 to 3.43", "4 Al–Al: 2.87 to 3.08", "2 Al–Al: 2.71 to 2.83", "4 Nb–Al: 2.87 to 2.96", "4 Nb–Al: 2.71 to 2.72", "2 Al–Al: 2.71 to 2.62", "2 Nb–Al: 2.87 to 2.65", "2 Al–Al: 2.87 to 2.63"], "structure": {"cell_ang": [[3.344, 1.849, 4.576], [-0.644, -1.849, 4.576], [0.644, -1.849, -4.576]], "atoms_ang": ["Nb 0.000 0.000 0.000", "Al 1.350 0.000 4.576", "Al 2.739 0.000 2.343", "Al 0.605 -1.849 2.233"]}}, "run_times": ["r²SCAN relaxation of the crystal, in VASP (4 atoms): 722 s on 16 vCPUs (Intel Xeon).", "r²SCAN relaxations along the path, in VASP, 3 runs (4 atoms): 1,355 to 1,646 s each on 16 vCPUs (AMD EPYC).", "r²SCAN single point at the peak, and a trial of moments, in VASP (4 atoms): 905 s on 16 vCPUs (AMD EPYC).", "r²SCAN phonons and stiffness of the unstrained crystal, in VASP (32 atoms): 5,126 s on 32 vCPUs (AMD EPYC).", "r²SCAN phonons and stiffness of the strained crystal, in VASP, 3 runs (32 atoms): 7,734 to 8,293 s each on 32 vCPUs (AMD EPYC).", "PBEsol relaxation of the crystal, in VASP (4 atoms): 96 s on 16 vCPUs (AMD EPYC).", "PBEsol relaxations along the path, in VASP (4 atoms): 1,010 s on 16 vCPUs (Intel Xeon).", "RPBE relaxation of the crystal, in VASP (4 atoms): 73 s on 16 vCPUs (AMD EPYC).", "RPBE relaxations along the path, in VASP (4 atoms): 859 s on 16 vCPUs (AMD EPYC)."]}